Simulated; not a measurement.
{"material": "Pnma Ca₂GeO₄(010) on Pbca HfO₂(011)", "family": "junctions of semiconductors and insulators", "design": {"substrate": "HfO2 Pbca", "film": "Ca2GeO4", "fit": 1}, "method": "One abrupt interface between two stoichiometric slabs in vacuum, at 0 K, with the film strained to the substrate. Indices are on the axes of each space group's standard setting. Each crystal was relaxed beforehand in r²SCAN+rVV10 in VASP. The learned potential PET-MAD ranked its faces and endings, and with D3 chose the arrangement, and but for magnetic metals and some other magnets set the film's thinning and inner displacements and each slab's far face, which DFT holds as they are. r²SCAN+rVV10 in our DFT code (PAW, 480 eV, dipole correction) relaxed up to 6 Å on each side of the interface, and the same atoms of each slab alone, for up to three pairs of endings. The values are those of the pair with the highest work of separation less the cost of its two cuts, which is the potential's less what the bare slabs gain in DFT. Band edges are those of the unstrained bulk crystals in HSE06, plus any spin–orbit shift from r²SCAN in VASP, lined up by the atoms' potentials in each slab's middle, and followed to the interface along any field there.", "check_against_measurements": {"summary": "The valence offsets were compared with published measurements on 103 pairs, whatever face was measured, and the conduction offsets on 40, many of them derived from measured gaps. They were 0.91 and 0.93 eV off (root mean square). Half of the valence offsets were within 0.38 eV, but 19 missed by over 1 eV, and the worst by 3.9 eV. Sorted afterwards, those with a face that is said to be made neutral by a partly filled plane, or with a warning of a field, did no better than predicting no change, and those with a gap of over 6 eV were about 1.2 eV off. The work and the dipole are unchecked. About a fifth of the library was added after this comparison: most of its magnets, ordered alloys and semimetals, every crystal of over 24 atoms, and those with Pr, Nd or a noble gas.", "properties": {"valence offset": {"bar": "missed, with a mean error in a change of 0.92 eV, against a bar of 0.35 and 1.76 for predicting no change", "least_change_taken_as_resolved": "0.95 eV"}, "conduction offset": {"bar": "missed, with a mean error in a change of 0.70 eV, against a bar of 0.35 and 1.42 for predicting no change", "least_change_taken_as_resolved": "0.95 eV"}}}, "warnings": ["Only those faces of Ca₂GeO₄ that have small cells were tried, so it may have one of lower energy.", "Nothing tests how far the two crystals would react in time, or whether this interface could be grown. Other faces, endings or oxygen contents can give very different values."], "caution": "Some of these results are doubtful; see the notes after them.", "substrate": {"formula": "HfO2", "space_group": "Pbca", "lattice_lengths_A": [5.037, 9.968, 5.214], "face": "(011)", "cells_in_the_ending": 1, "outer_planes_before_relaxing": "HfO, HfO₂ at 0.4 Å, O₃ at 0.8 Å, HfO at 1.2 Å", "on_the_relaxed_bare_face": "each element's outermost atom lies at a depth of 0.0 Å for O and 0.7 Å for Hf", "hse06_gap_eV": 6.01, "r2scan_rvv10_gap_without_spin_orbit_coupling_eV": 4.88, "spin_orbit_coupling_included": true, "bare_ionisation_energy_eV": 7.66, "bare_electron_affinity_eV": 1.66}, "film": {"formula": "Ca2GeO4", "space_group": "Pnma", "lattice_lengths_A": [11.354, 6.769, 5.237], "face": "(010)", "cells_in_the_ending": 1, "outer_planes_before_relaxing": "CaO₂, Ca₂Ge₂O₄ at 1.7 Å (the cut goes through a plane of Ca₂O₄, and leaves it partly filled, with CaO₂)", "on_the_relaxed_bare_face": "each element's outermost atom lies at a depth of 0.0 Å for O, 0.0 Å for Ca and 1.4 Å for Ge", "note": "The lattice lengths are the unstrained crystal's, and the bare levels the strained film's.", "hse06_gap_eV": 5.45, "r2scan_rvv10_gap_without_spin_orbit_coupling_eV": 4.23, "spin_orbit_coupling_included": true, "bare_ionisation_energy_eV": 6.68, "bare_electron_affinity_eV": 1.22}, "fit": "1 cell of Ca₂GeO₄(010) on 1 of HfO₂(011), with [001] along [100], in 56.7 Å² and 180 atoms; the film is strained by −0.9% and −3.8% in the plane and +2.3% along its normal", "values": {"valence_offset_eV": 0.12, "conduction_offset_eV": -0.44, "work_of_separation_J_per_m2": 2.21, "shortest_distance_across_A": 2.0, "interface_dipole_eV": -0.87, "alignment": "between types I and II, as the two valence edges are nearly level"}, "standard_errors": {}, "definitions": {"valence_offset_eV": "The film's valence edge less the substrate's.", "conduction_offset_eV": "The film's conduction edge less the substrate's.", "work_of_separation_J_per_m2": "The energy to part the interface into two relaxed slabs, with the film still strained.", "shortest_distance_across_A": "The shortest distance between an atom of the substrate and one of the film.", "interface_dipole_eV": "How far joining raises the film's levels against the substrate's, from where a common vacuum level puts them."}, "search": ["the learned potential PET-MAD, with D3's dispersion, relaxed 32 placings, and has a work of separation of 2.27 J/m² for this one", "HfO₂ ends, before relaxing and in one cell of its face, in HfO, HfO₂ at 0.4 Å, O₃ at 0.8 Å, HfO at 1.2 Å", "Ca₂GeO₄ ends, before relaxing and in one cell of its face, in CaO₂, Ca₂Ge₂O₄ at 1.7 Å (the cut goes through a plane of Ca₂O₄, and leaves it partly filled, with CaO₂)"], "other_endings": [], "bonding": "shortest distance across 2.00 Å (O–Hf, the film's atom first); contacts within 1.17 times their covalent radii and 0.7 Å of both atoms' shortest: O–Hf 3.5 per nm² at 2.00–2.07 Å, Ca–O 8.8 per nm² at 2.23–2.67 Å", "structure": {"cell_A": [[5.037, 0.0, 0.0], [0.0, 11.249, 0.0], [0.0, 0.0, 53.76]], "symbols": "Hf O Hf O O O O O O Hf O Hf Hf O Hf O O O O O O Hf O Hf Hf O Hf O O O O O O Hf O Hf Hf O Hf O O O O O O Hf O Hf Hf O Hf O O O O O O Hf O Hf Hf O Hf O O O O O O Hf O Hf Hf O Hf O O O O O O Hf O Hf Hf O Hf O O O O O O Hf O Hf Ca O O Ca Ca Ge Ge O O O O O O Ca Ca O O Ca Ca Ge Ge O O O O O O Ca Ca O O Ca Ca Ge Ge O O O O O O Ca Ca O O Ca Ca Ge Ge O O O O O O Ca Ca O O Ca Ca Ge Ge O O O O O O Ca Ca O O Ca Ca Ge Ge O O O O O O Ca", "substrate_atoms": 96, "positions_from_the_learned_potential_A": [[4.28, 10.66, 8.03], [0.53, 0.67, 7.24], [1.38, 4.96, 7.94], [2.39, 6.56, 7.38], [2.56, 3.29, 8.03], [0.1, 3.3, 8.15], [2.68, 9.3, 8.32], [0.12, 8.84, 8.18], [4.64, 5.66, 8.59], [3.68, 7.47, 8.63], [3.07, 0.69, 8.95], [1.3, 1.78, 8.73], [3.85, 3.84, 9.62], [2.06, 5.07, 9.78], [1.35, 9.25, 9.92], [0.37, 11.08, 9.72], [0.03, 7.66, 10.39], [2.56, 7.58, 10.41], [0.06, 2.3, 10.48], [2.56, 2.43, 10.66], [3.1, 10.03, 10.91], [3.75, 0.72, 10.97], [4.47, 5.0, 11.25], [1.21, 6.14, 11.32], [3.83, 8.39, 12.01], [0.64, 9.46, 12.0], [1.23, 2.57, 12.32], [1.88, 4.49, 12.44], [2.51, 0.84, 12.64], [5.02, 0.79, 12.75], [2.51, 6.88, 12.85], [5.02, 6.82, 12.96], [4.37, 3.17, 13.18], [3.75, 5.11, 13.26], [3.18, 9.52, 13.56], [1.29, 10.56, 13.58], [3.75, 1.52, 14.32], [1.86, 2.56, 14.35], [1.29, 6.97, 14.65], [0.66, 8.91, 14.73], [0.01, 5.26, 14.95], [2.53, 5.2, 15.06], [0.01, 0.05, 15.16], [2.53, 11.24, 15.27], [3.18, 7.59, 15.49], [3.81, 9.52, 15.57], [4.37, 2.69, 15.87], [1.23, 3.73, 15.89], [3.81, 5.94, 16.63], [0.66, 6.98, 16.66], [1.23, 0.14, 16.96], [1.86, 2.08, 17.04], [2.51, 9.67, 17.26], [5.02, 9.62, 17.37], [2.51, 4.47, 17.47], [5.02, 4.41, 17.58], [4.37, 0.75, 17.8], [3.75, 2.69, 17.88], [3.18, 7.11, 18.18], [1.29, 8.15, 18.2], [3.75, 10.35, 18.94], [1.86, 0.14, 18.97], [1.29, 4.56, 19.27], [0.66, 6.49, 19.35], [0.01, 2.84, 19.57], [2.53, 2.78, 19.68], [0.01, 8.88, 19.78], [2.54, 8.81, 19.9], [3.14, 5.18, 20.13], [3.81, 7.1, 20.19], [4.4, 0.2, 20.54], [1.21, 1.28, 20.53], [3.81, 3.53, 21.25], [0.57, 4.64, 21.26], [1.25, 8.96, 21.58], [1.93, 10.88, 21.64], [2.5, 7.27, 21.9], [5.0, 7.33, 21.96], [2.49, 2.07, 22.13], [5.03, 2.0, 22.14], [4.6, 9.78, 22.81], [3.72, 0.39, 22.6], [3.0, 4.56, 22.8], [1.27, 5.74, 22.83], [3.75, 7.92, 23.64], [1.88, 8.91, 23.7], [1.38, 2.2, 23.91], [0.4, 4.0, 23.86], [4.92, 0.84, 24.35], [2.37, 0.38, 24.2], [5.02, 6.42, 24.25], [2.56, 6.35, 24.53], [2.54, 3.21, 25.3], [3.79, 4.69, 24.77], [4.43, 8.84, 25.3], [0.8, 10.32, 24.7], [3.93, 0.76, 46.46], [3.68, 9.71, 46.03], [2.76, 2.85, 46.52], [1.69, 9.96, 44.66], [4.08, 4.49, 45.06], [3.97, 8.2, 45.09], [1.9, 2.39, 45.08], [2.54, 0.76, 44.8], [3.32, 6.57, 45.29], [0.64, 8.05, 44.96], [0.16, 2.27, 45.16], [2.6, 3.3, 43.73], [3.13, 8.65, 43.55], [1.74, 6.79, 43.52], [4.12, 1.44, 43.24], [0.46, 10.76, 42.95], [0.15, 4.98, 43.03], [1.7, 3.82, 41.56], [4.11, 9.35, 41.6], [4.54, 5.84, 41.63], [1.27, 0.24, 41.57], [0.57, 1.88, 41.56], [0.28, 7.42, 41.66], [2.8, 5.88, 41.61], [3.0, 0.29, 41.6], [0.2, 5.08, 40.18], [0.56, 10.7, 40.18], [4.16, 1.32, 39.87], [1.64, 6.94, 39.87], [3.07, 8.8, 39.56], [2.72, 3.18, 39.56], [1.57, 10.1, 38.14], [4.22, 4.48, 38.14], [3.81, 8.05, 38.14], [1.99, 2.43, 38.14], [2.71, 0.81, 38.14], [3.08, 6.43, 38.14], [0.5, 7.99, 38.14], [0.26, 2.37, 38.14], [2.72, 3.18, 36.72], [3.07, 8.8, 36.72], [1.64, 6.94, 36.4], [4.16, 1.32, 36.41], [0.55, 10.7, 36.09], [0.2, 5.08, 36.09], [1.71, 3.78, 34.67], [4.09, 9.41, 34.67], [4.51, 5.83, 34.67], [1.29, 0.21, 34.67], [0.56, 1.83, 34.67], [0.2, 7.45, 34.67], [2.77, 5.89, 34.67], [3.02, 0.27, 34.67], [0.2, 5.08, 33.25], [0.56, 10.7, 33.25], [4.16, 1.32, 32.94], [1.64, 6.94, 32.94], [3.07, 8.8, 32.63], [2.72, 3.18, 32.63], [1.59, 10.13, 31.22], [4.2, 4.45, 31.29], [3.79, 8.04, 31.22], [2.01, 2.42, 31.19], [2.77, 0.82, 31.17], [3.07, 6.41, 31.21], [0.48, 7.98, 31.23], [0.28, 2.37, 31.24], [2.69, 3.24, 29.78], [3.03, 8.78, 29.81], [1.57, 6.89, 29.52], [4.26, 1.45, 29.37], [0.6, 10.74, 29.25], [0.11, 4.98, 29.25], [1.63, 3.7, 27.65], [4.19, 9.48, 27.91], [4.28, 5.78, 27.96], [1.49, 0.17, 27.88], [0.74, 1.71, 27.62], [5.02, 7.38, 27.93], [2.57, 5.89, 27.7], [3.19, 0.21, 27.93], [4.89, 4.92, 26.53], [1.18, 10.13, 26.65], [1.12, 7.22, 26.0]], "relaxed_positions_A": [[4.28, 10.66, 8.03], [0.53, 0.67, 7.24], [1.38, 4.96, 7.94], [2.39, 6.56, 7.38], [2.56, 3.29, 8.03], [0.1, 3.3, 8.15], [2.68, 9.3, 8.32], [0.12, 8.84, 8.18], [4.64, 5.66, 8.59], [3.68, 7.47, 8.63], [3.07, 0.69, 8.95], [1.3, 1.78, 8.73], [3.85, 3.84, 9.62], [2.06, 5.07, 9.78], [1.35, 9.25, 9.92], [0.37, 11.08, 9.72], [0.03, 7.66, 10.39], [2.56, 7.58, 10.41], [0.06, 2.3, 10.48], [2.56, 2.43, 10.66], [3.1, 10.03, 10.91], [3.75, 0.72, 10.97], [4.47, 5.0, 11.25], [1.21, 6.14, 11.32], [3.83, 8.39, 12.01], [0.64, 9.46, 12.0], [1.23, 2.57, 12.32], [1.88, 4.49, 12.44], [2.51, 0.84, 12.64], [5.02, 0.79, 12.75], [2.51, 6.88, 12.85], [5.02, 6.82, 12.96], [4.37, 3.17, 13.18], [3.75, 5.11, 13.26], [3.18, 9.52, 13.56], [1.29, 10.56, 13.58], [3.75, 1.52, 14.32], [1.86, 2.56, 14.35], [1.29, 6.97, 14.65], [0.66, 8.91, 14.73], [0.01, 5.26, 14.95], [2.53, 5.2, 15.06], [0.01, 0.05, 15.16], [2.53, 11.24, 15.27], [3.18, 7.59, 15.49], [3.81, 9.52, 15.57], [4.37, 2.69, 15.87], [1.23, 3.73, 15.89], [3.81, 5.94, 16.63], [0.66, 6.98, 16.66], [1.23, 0.14, 16.96], [1.86, 2.08, 17.04], [2.51, 9.67, 17.26], [5.02, 9.62, 17.37], [2.51, 4.47, 17.47], [5.02, 4.41, 17.58], [4.37, 0.75, 17.8], [3.75, 2.69, 17.88], [3.18, 7.11, 18.18], [1.29, 8.15, 18.2], [3.75, 10.35, 18.94], [1.86, 0.14, 18.97], [1.29, 4.56, 19.27], [0.66, 6.49, 19.35], [0.01, 2.84, 19.57], [2.53, 2.78, 19.68], [0.01, 8.88, 19.78], [2.54, 8.82, 19.9], [3.15, 5.18, 20.11], [3.81, 7.09, 20.19], [4.38, 0.21, 20.53], [1.21, 1.29, 20.52], [3.81, 3.53, 21.25], [0.59, 4.64, 21.25], [1.25, 8.96, 21.57], [1.92, 10.88, 21.64], [2.5, 7.26, 21.89], [5.0, 7.32, 21.96], [2.49, 2.08, 22.14], [5.03, 2.0, 22.14], [4.59, 9.77, 22.8], [3.71, 0.39, 22.6], [3.01, 4.58, 22.79], [1.26, 5.74, 22.84], [3.75, 7.91, 23.64], [1.87, 8.9, 23.69], [1.36, 2.2, 23.91], [0.4, 4.0, 23.85], [4.91, 0.83, 24.35], [2.35, 0.37, 24.18], [5.02, 6.44, 24.27], [2.56, 6.35, 24.53], [2.53, 3.21, 25.28], [3.79, 4.7, 24.77], [4.4, 8.86, 25.29], [0.79, 10.32, 24.69], [3.92, 0.75, 46.44], [3.67, 9.7, 46.01], [2.75, 2.84, 46.5], [1.68, 9.95, 44.63], [4.07, 4.48, 45.04], [3.96, 8.19, 45.07], [1.89, 2.38, 45.05], [2.53, 0.75, 44.78], [3.31, 6.56, 45.27], [0.63, 8.04, 44.94], [0.15, 2.26, 45.14], [2.59, 3.29, 43.7], [3.12, 8.64, 43.52], [1.73, 6.77, 43.5], [4.11, 1.43, 43.22], [0.45, 10.75, 42.92], [0.14, 4.97, 43.01], [1.69, 3.81, 41.54], [4.1, 9.34, 41.58], [4.53, 5.83, 41.6], [1.26, 0.23, 41.54], [0.56, 1.87, 41.54], [0.27, 7.41, 41.64], [2.79, 5.87, 41.59], [2.99, 0.28, 41.58], [0.19, 5.07, 40.15], [0.55, 10.69, 40.16], [4.15, 1.3, 39.84], [1.63, 6.93, 39.85], [3.07, 8.79, 39.53], [2.71, 3.17, 39.54], [1.56, 10.09, 38.11], [4.21, 4.47, 38.11], [3.8, 8.04, 38.11], [1.98, 2.42, 38.11], [2.71, 0.8, 38.11], [3.07, 6.42, 38.11], [0.49, 7.98, 38.11], [0.25, 2.36, 38.11], [2.71, 3.17, 36.7], [3.06, 8.79, 36.69], [1.63, 6.93, 36.38], [4.15, 1.31, 36.38], [0.55, 10.69, 36.07], [0.19, 5.07, 36.07], [1.7, 3.77, 34.65], [4.08, 9.39, 34.65], [4.5, 5.82, 34.65], [1.28, 0.19, 34.65], [0.55, 1.81, 34.65], [0.19, 7.44, 34.65], [2.77, 5.88, 34.65], [3.01, 0.26, 34.65], [0.19, 5.07, 33.23], [0.55, 10.69, 33.23], [4.15, 1.3, 32.92], [1.63, 6.93, 32.92], [3.07, 8.79, 32.61], [2.71, 3.17, 32.61], [1.58, 10.12, 31.2], [4.19, 4.44, 31.28], [3.78, 8.02, 31.19], [2.0, 2.41, 31.17], [2.76, 0.81, 31.14], [3.06, 6.39, 31.19], [0.47, 7.97, 31.2], [0.27, 2.35, 31.21], [2.68, 3.23, 29.75], [3.02, 8.76, 29.78], [1.57, 6.88, 29.51], [4.25, 1.45, 29.35], [0.58, 10.73, 29.22], [0.1, 4.97, 29.24], [1.62, 3.69, 27.66], [4.15, 9.46, 27.87], [4.28, 5.77, 27.95], [1.48, 0.16, 27.86], [0.73, 1.7, 27.58], [5.02, 7.37, 27.9], [2.57, 5.9, 27.68], [3.18, 0.2, 27.91], [4.88, 4.89, 26.53], [1.19, 10.1, 26.63], [1.15, 7.27, 26.0]], "largest_force_eV_per_A": 0.068}, "notes_on_the_results": {"warnings": ["Ca₂GeO₄'s bare levels, and so the dipole, are those of its partly filled plane, and may be far from a real surface's. So may the line-up, where the crystals hardly bond."]}, "run_times": ["structure search with the learned potential PET-MAD and D3 (180 atoms): 377 s on 16 vCPUs (Intel Xeon).", "r²SCAN+rVV10 potentials and edges of a bulk crystal in our DFT code, 2 runs (24 to 28 atoms): 8 to 12 s each on 16 vCPUs (AMD EPYC, Intel Xeon).", "HSE06 band edges of a bulk crystal in our DFT code, 2 runs (24 to 28 atoms): 22 to 25 s each on 60 vCPUs (AMD EPYC).", "r²SCAN+rVV10 relaxation of a slab in our DFT code, 3 runs (84 to 180 atoms): 50 to 586 s each on 16 vCPUs (Intel Xeon).", "r²SCAN+rVV10 single point of a slab in our DFT code, 3 runs (84 to 180 atoms): 46 to 220 s each on 16 vCPUs (Intel Xeon)."]}